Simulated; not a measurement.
{"formula": "MgGa", "space_group": "Cmcm", "property": "plasma frequency and Fermi velocity", "method": {"name": "r²SCAN", "program": "The DFT code and BoltzTraP2 26.3.1", "known_error": "In our tests on 28 metals, its plasma frequencies missed the measured ones by 13% in the median and were mostly too high, most of all in the magnets Fe and FeSn, at 1.7 and 2.6 times the measured."}, "notes": ["BoltzTraP2 interpolated the bands from 434 irreducible k-points. The sums over the Fermi surface are at 300 K, without spin–orbit coupling. The plasma frequency is Drude's, unscreened. All electrons are taken to have one mean free path λ, which isn't calculated. Correlations that make electrons heavier are left out."], "structure": {"cell": {"a": 3.99, "b": 9.687, "c": 4.091}, "sites": [["Mg", "4c", 0, 0.1411, 0.25], ["Ga", "4c", 0, 0.4232, 0.25]], "relaxed_in": "r²SCAN", "starting_structure": "a guess, made by putting other elements into another crystal's structure, and relaxing or resizing it with learned potentials"}, "values": {"plasma_frequency_eV": 6.66, "rms_fermi_velocity_1e5_m_per_s": 10.7, "resistivity_times_mean_free_path_1e-16_ohm_m2": 12.6, "lowest_plasma_frequency_eV": 4.86, "highest_plasma_frequency_eV": 7.86, "resistivity_times_mean_free_path_along_best_axis_1e-16_ohm_m2": 9.74, "resistivity_times_mean_free_path_along_worst_axis_1e-16_ohm_m2": 20.1}, "ground_state": {"method": "r²SCAN", "program": "dft", "energy_above_hull_meV_per_atom": 0, "magnetic_order": "none"}, "notes_on_the_results": {"notes": ["The plasma frequency is 7.86 eV along a, 6.90 along c and 4.86 along b, with a root mean square of 6.66. On their own k-mesh, these sums have 0.29 states per eV and atom at the Fermi level.", "The resistivity times λ is 9.74 × 10⁻¹⁶ Ω m² along a, 11.6 along c and 20.1 along b, with a harmonic mean of 12.6."]}, "run_times": {"this_property": ["r²SCAN single point with band energies, 3 runs (4 atoms, 560 k-points): from 6 s (bands at 168 k-points) to 9 s (bands at 320 k-points) on 4 vCPUs (AMD EPYC), summing to 22 s.", "BoltzTraP2, band interpolation and Boltzmann transport, 2 runs (4 atoms, 3 bands): 8 s (434 irreducible k-points) and 10 s (168 irreducible k-points) on 4 vCPUs (Intel Xeon).", "Together these used 2.7 vCPU-minutes."]}}